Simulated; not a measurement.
{"material": "I4/mmm Mn₂Au(001) on P-3m1 SnSe₂(0001)", "family": "metals on semiconductors and insulators", "design": {"substrate": "SnSe2", "film": "Mn2Au", "fit": 1}, "method": "One abrupt interface between two stoichiometric slabs in vacuum, at 0 K, with the film strained to the substrate. Indices are on the axes of each space group's standard setting. Each crystal was relaxed beforehand in r²SCAN+rVV10 in VASP. The learned potential PET-MAD ranked its faces and endings, and with D3 chose the arrangement, and but for magnetic metals and some other magnets set the film's thinning and inner displacements and each slab's far face, which DFT holds as they are. r²SCAN+rVV10 in our DFT code (PAW, 480 eV, dipole correction) relaxed up to 6 Å on each side of the interface, and the same atoms of each slab alone, for up to three pairs of endings. The values are those of the pair with the highest work of separation less the cost of its two cuts, which is the potential's less what the bare slabs gain in DFT. Band edges are those of the unstrained bulk crystals in HSE06, plus any spin–orbit shift from r²SCAN in VASP, lined up by the atoms' potentials in each slab's middle, and followed to the interface along any field there.", "check_against_measurements": {"summary": "The barriers were compared with published measurements on 249 pairs, whatever face was measured and with a pair's two barriers related by its measured gap, and were 0.45 eV off for electrons and 0.53 for holes (root mean square), with the largest misses on wide gaps. Their differences between two substrates under one metal beat predicting none, though for electrons only narrowly without the gaps of over 5 eV, but those between two metals on one substrate didn't: they were 0.44 eV off against 0.38, though 70% of those measured at 0.2 eV or more had the right sign. The works were compared with those of 62 pairs, mostly from liquid drops on ceramics or glass and then raised by 28% (the median by which the solid metals' calculated surface energies exceed their liquids' measured surface tensions), and were 0.76 J/m² too high on average, most of all on nitrides, SiC and diamond, and their differences were worse than predicting none (1.04 against 0.54 J/m²). The dipole is unchecked. Where two metals' barriers were calculated to differ by 0.65 eV or more, the measured difference was typically a third of that, so a ranking of metals is the calculation's, and may not hold in real contacts. The 25 electron barriers that were calculated at 0.6 eV or less, with 1.5 eV or more for holes, were 0.5 eV too low on average. About a fifth of the library was added after this comparison: most of its magnets, ordered alloys and semimetals, every crystal of over 24 atoms, and those with Pr, Nd or a noble gas. Eleven electron barriers with those metals, seven of them Cr's, were then 0.77 eV off, or 0.43 without Cr on BN, which was 2.2 eV too low. Three more were stopped unfinished.", "properties": {"electron barrier": {"bar": "missed, with an error in a change of substrate of 0.63 eV, against a bar of 0.40 and 1.31 for predicting no change", "least_change_taken_as_resolved": "0.65 eV"}, "hole barrier": {"bar": "missed, with an error in a change of substrate of 0.80 eV, against a bar of 0.40 and 1.71 for predicting no change", "least_change_taken_as_resolved": "0.8 eV"}}, "failed": {"a barrier's change between two metals on one substrate": "an error of 0.44 eV, against a bar of 0.40 and 0.38 for predicting no change", "work of separation": "an error in a change of 1.04 J/m², against a bar of 0.45 and 0.54 for predicting no change"}}, "known_limit": "Against measurements of liquid metals on crystals with a gap, this method's works of separation did worse than predicting no change. They are those of ideal, clean faces, and can be many times the measured ones, above all on diamond, SiC and nitrides.", "warnings": ["r²SCAN often makes a magnetic metal's moments too large, as it may Mn₂Au's.", "Nothing tests how far the two crystals would react in time, or whether this interface could be grown. Other faces, endings or oxygen contents can give very different values."], "caution": "Some of these results are doubtful; see the notes after them.", "substrate": {"formula": "SnSe2", "space_group": "P-3m1", "lattice_lengths_A": [3.835, 3.835, 6.22], "face": "(0001)", "cells_in_the_ending": 1, "outer_planes_before_relaxing": "Se, Sn at 1.6 Å", "on_the_relaxed_bare_face": "each element's outermost atom lies at a depth of 0.0 Å for Se and 1.6 Å for Sn", "hse06_gap_eV": 1.27, "r2scan_rvv10_gap_without_spin_orbit_coupling_eV": 0.89, "spin_orbit_coupling_included": true, "bare_ionisation_energy_eV": 6.45, "bare_electron_affinity_eV": 5.18}, "film": {"formula": "Mn2Au", "space_group": "I4/mmm", "lattice_lengths_A": [3.306, 3.306, 8.453], "face": "(001)", "cells_in_the_ending": 1, "outer_planes_before_relaxing": "Mn, Mn at 1.4 Å, Au at 2.8 Å", "on_the_relaxed_bare_face": "each element's outermost atom lies at a depth of 0.0 Å for Mn and 2.8 Å for Au", "space_group_note": "The group is that without the spins. The cell was relaxed in a magnetic order of lower symmetry.", "note": "The lattice lengths are the unstrained crystal's, and the bare levels the strained film's.", "bare_work_function_eV": 3.91}, "fit": "6 cells of Mn₂Au(001) on 5 of SnSe₂(0001), with [100] along [1-100], in 63.7 Å² and 114 atoms; the film is strained by +0.4% and −3.4% in the plane and +1.6% along its normal", "values": {"electron_barrier_eV": 0.43, "hole_barrier_eV": 0.84, "work_of_separation_J_per_m2": 2.83, "shortest_distance_across_A": 2.43, "interface_dipole_eV": -1.7}, "standard_errors": {}, "definitions": {"electron_barrier_eV": "The substrate's conduction edge less the Fermi level.", "hole_barrier_eV": "The Fermi level less the substrate's valence edge.", "work_of_separation_J_per_m2": "The energy to part the interface into two relaxed slabs, with the film still strained.", "shortest_distance_across_A": "The shortest distance between an atom of the substrate and one of the film.", "interface_dipole_eV": "How far joining raises the film's levels against the substrate's, from where a common vacuum level puts them."}, "search": ["the learned potential PET-MAD, with D3's dispersion, relaxed 32 placings of 2 pairs of endings, and has a work of separation of 4.65 J/m² for this one", "SnSe₂ ends, before relaxing and in one cell of its face, in Se, Sn at 1.6 Å", "Mn₂Au ends, before relaxing and in one cell of its face, in Mn, Mn at 1.4 Å, Au at 2.8 Å", "the potential has no spin, and was given V in place of Mn", "in the search, magnetic Mn₂Au kept its bulk's structure throughout"], "other_endings": [], "bonding": "shortest distance across 2.43 Å (Mn–Se, the film's atom first); contacts within 1.17 times their covalent radii and 0.7 Å of both atoms' shortest: Mn–Se 39.3 per nm² at 2.43–2.87 Å", "magnetism": ["bulk Mn₂Au is antiferromagnetic, with 4.0 µB on Mn, which came lowest from 8 collinear starts in VASP's r²SCAN before it was relaxed, by 216 meV for each magnetic atom; longer and non-collinear orders weren't tried, and the real crystal's may differ", "in our DFT code's spheres, which differ from VASP's, its magnetic atoms nearest the interface have 3.8 to 3.9 µB on Mn, against 4.2 µB on Mn at the bare face; inside the slab they have 3.9 µB on Mn", "Mn₂Au's cells are counted as magnetic ones, and its slab's moments needn't cancel", "with spins started as in the bulk, the joined cell has 0.4 µB, and its parts 1.0"], "moments_of_the_structures_atoms_bohr_magnetons": [0.0, 0.0, 0.0, 0.0, 0.0, 0.0, 0.0, 0.0, 0.0, 0.01, 0.01, 0.06, 0.0, 0.0, 0.0, 0.0, 0.0, 0.0, 0.0, 0.0, 0.0, 0.01, 0.0, 0.07, 0.0, 0.0, 0.0, 0.0, 0.0, 0.0, 0.0, 0.0, 0.0, 0.01, 0.0, 0.07, 0.0, 0.0, 0.0, 0.0, 0.0, 0.0, 0.0, 0.0, 0.0, 0.01, 0.0, 0.04, 0.0, 0.0, 0.0, 0.0, 0.0, 0.0, 0.0, 0.0, 0.0, 0.01, 0.01, 0.06, -0.08, -4.01, 3.95, -0.01, -3.91, 3.9, -0.01, -3.71, 3.78, -0.08, -4.01, 3.95, -0.0, -3.91, 3.9, -0.01, -3.95, 3.79, -0.08, -4.01, 3.95, -0.01, -3.91, 3.9, -0.01, -3.78, 3.93, -0.08, -4.01, 3.95, -0.01, -3.91, 3.9, -0.01, -3.83, 3.94, -0.08, -4.01, 3.95, -0.01, -3.91, 3.88, -0.01, -3.83, 3.79, -0.08, -4.01, 3.95, -0.01, -3.91, 3.88, -0.01, -3.78, 3.77], "structure": {"cell_A": [[0.0, 6.642, 0.0], [-9.586, -3.321, 0.0], [0.0, 0.0, 50.4]], "symbols": "Se Sn Se Se Sn Se Se Sn Se Se Sn Se Se Sn Se Se Sn Se Se Sn Se Se Sn Se Se Sn Se Se Sn Se Se Sn Se Se Sn Se Se Sn Se Se Sn Se Se Sn Se Se Sn Se Se Sn Se Se Sn Se Se Sn Se Se Sn Se Au Mn Mn Au Mn Mn Au Mn Mn Au Mn Mn Au Mn Mn Au Mn Mn Au Mn Mn Au Mn Mn Au Mn Mn Au Mn Mn Au Mn Mn Au Mn Mn Au Mn Mn Au Mn Mn Au Mn Mn Au Mn Mn Au Mn Mn Au Mn Mn", "substrate_atoms": 60, "positions_from_the_learned_potential_A": [[-5.74, 1.11, 7.3], [-7.66, 0.0, 8.87], [-7.66, 2.22, 10.45], [-5.75, 1.11, 13.48], [-7.67, -0.0, 15.05], [-7.67, 2.21, 16.63], [-5.75, 1.11, 19.7], [-7.67, -0.0, 21.27], [-7.67, 2.21, 22.85], [-5.77, 1.11, 25.82], [-7.7, 0.05, 27.37], [-6.54, 1.88, 30.52], [-1.91, 1.11, 7.3], [-3.83, 0.0, 8.87], [-3.83, 2.22, 10.45], [-1.92, 1.11, 13.48], [-3.83, -0.0, 15.05], [-3.83, 2.21, 16.63], [-1.92, 1.11, 19.7], [-3.83, -0.0, 21.27], [-3.83, 2.21, 22.85], [-1.91, 1.1, 25.92], [-3.88, -0.0, 27.37], [-3.22, 1.88, 30.52], [-3.83, 4.43, 7.3], [-5.74, 3.32, 8.87], [-5.75, -1.1, 10.45], [-3.83, 4.43, 13.48], [-5.75, 3.32, 15.05], [-5.75, -1.11, 16.63], [-3.83, 4.43, 19.7], [-5.75, 3.32, 21.27], [-5.75, -1.11, 22.85], [-3.82, 4.43, 25.82], [-5.71, 3.32, 27.38], [-6.34, -1.44, 30.53], [-7.66, -2.21, 7.3], [-9.58, -3.32, 8.87], [-9.58, -1.1, 10.45], [-7.67, -2.21, 13.48], [0.0, 0.0, 15.05], [0.0, 2.21, 16.63], [-7.67, -2.21, 19.7], [0.0, 0.0, 21.27], [0.0, 2.21, 22.85], [-7.68, -2.22, 25.91], [-9.58, 3.24, 27.42], [-9.58, -1.44, 30.54], [-9.58, 1.11, 7.3], [-1.91, 3.32, 8.87], [-1.91, 5.54, 10.45], [0.0, 4.43, 13.48], [-1.92, 3.32, 15.05], [-1.92, 5.53, 16.63], [0.0, 4.43, 19.7], [-1.92, 3.32, 21.27], [-1.92, 5.53, 22.85], [-0.0, 4.42, 25.76], [-1.89, 3.36, 27.37], [-3.03, 5.2, 30.52], [-1.59, 3.54, 43.1], [-9.58, -1.44, 41.65], [-1.59, 3.54, 40.25], [-9.58, -1.44, 38.8], [-1.59, 3.54, 37.35], [-3.19, 5.2, 35.96], [-1.59, 3.54, 34.51], [-9.58, -1.44, 33.06], [-1.59, 3.54, 31.66], [-1.59, 0.22, 43.1], [-9.58, 1.88, 41.65], [-1.59, 0.22, 40.25], [-9.58, 1.88, 38.8], [-1.59, 0.22, 37.35], [-3.19, 1.88, 35.96], [-1.59, 0.22, 34.51], [-9.58, 1.88, 33.06], [-1.59, 0.22, 31.66], [-4.78, 3.54, 43.1], [-3.19, 1.88, 41.65], [-4.78, 3.54, 40.25], [-3.19, 1.88, 38.8], [-4.78, 3.54, 37.35], [-6.38, -1.44, 35.96], [-4.78, 3.54, 34.51], [-3.19, 1.88, 33.06], [-4.78, 3.54, 31.66], [-4.78, 0.22, 43.1], [-3.19, 5.2, 41.65], [-4.78, 0.22, 40.25], [-3.19, 5.2, 38.8], [-4.78, 0.22, 37.35], [-6.38, 1.88, 35.96], [-4.78, 0.22, 34.51], [-3.19, 5.2, 33.06], [-4.78, 0.22, 31.66], [-7.98, 3.54, 43.1], [-6.38, 1.88, 41.65], [-7.98, 3.54, 40.25], [-6.38, 1.88, 38.8], [-7.98, 3.54, 37.35], [-9.58, -1.44, 35.96], [-7.98, 3.54, 34.51], [-6.38, 1.88, 33.06], [-7.98, 3.54, 31.66], [-7.98, 0.22, 43.1], [-6.38, -1.44, 41.65], [-7.98, 0.22, 40.25], [-6.38, -1.44, 38.8], [-7.98, 0.22, 37.35], [-9.58, 1.88, 35.96], [-7.98, 0.22, 34.51], [-6.38, -1.44, 33.06], [-7.98, 0.22, 31.66]], "relaxed_positions_A": [[-5.74, 1.11, 7.3], [-7.66, 0.0, 8.87], [-7.66, 2.22, 10.45], [-5.75, 1.11, 13.48], [-7.67, 0.0, 15.05], [-7.67, 2.21, 16.63], [-5.75, 1.11, 19.7], [-7.67, 0.0, 21.27], [-7.67, 2.21, 22.85], [-5.77, 1.07, 25.79], [-7.69, -0.0, 27.36], [-6.82, 1.89, 30.6], [-1.91, 1.11, 7.3], [-3.83, 0.0, 8.87], [-3.83, 2.22, 10.45], [-1.92, 1.11, 13.48], [-3.83, 0.0, 15.05], [-3.83, 2.21, 16.63], [-1.92, 1.11, 19.7], [-3.83, 0.0, 21.27], [-3.83, 2.21, 22.85], [-1.91, 1.04, 25.91], [-3.9, -0.06, 27.38], [-3.32, 1.9, 30.64], [-3.83, 4.43, 7.3], [-5.74, 3.32, 8.87], [-5.75, -1.1, 10.45], [-3.83, 4.43, 13.48], [-5.75, 3.32, 15.05], [-5.75, -1.11, 16.63], [-3.83, 4.43, 19.7], [-5.75, 3.32, 21.27], [-5.75, -1.11, 22.85], [-3.81, 4.39, 25.79], [-5.68, 3.26, 27.37], [-6.25, -1.43, 30.64], [-7.66, -2.21, 7.3], [-9.58, -3.32, 8.87], [-9.58, -1.1, 10.45], [-7.67, -2.21, 13.48], [0.0, 0.0, 15.05], [0.0, 2.21, 16.63], [-7.67, -2.21, 19.7], [0.0, 0.0, 21.27], [0.0, 2.21, 22.85], [-7.67, -2.27, 25.91], [-9.59, 3.19, 27.42], [-9.58, -1.4, 30.53], [-9.58, 1.11, 7.3], [-1.91, 3.32, 8.87], [-1.91, 5.54, 10.45], [0.0, 4.43, 13.48], [-1.92, 3.32, 15.05], [-1.92, 5.53, 16.63], [0.0, 4.43, 19.7], [-1.92, 3.32, 21.27], [-1.92, 5.53, 22.85], [-0.0, 4.38, 25.75], [-1.89, 3.32, 27.36], [-2.74, 5.21, 30.6], [-1.59, 3.55, 43.11], [-9.58, -1.43, 41.66], [-1.59, 3.55, 40.27], [-9.58, -1.43, 38.82], [-1.59, 3.55, 37.37], [-3.2, 5.21, 36.01], [-1.59, 3.56, 34.59], [-9.58, -1.43, 33.23], [-1.5, 3.51, 31.8], [-1.59, 0.23, 43.11], [-9.58, 1.89, 41.66], [-1.59, 0.23, 40.27], [-9.58, 1.89, 38.82], [-1.59, 0.23, 37.37], [-3.19, 1.89, 36.01], [-1.59, 0.22, 34.58], [-9.58, 1.9, 33.12], [-1.5, 0.29, 31.78], [-4.78, 3.55, 43.11], [-3.19, 1.89, 41.66], [-4.78, 3.55, 40.27], [-3.19, 1.89, 38.82], [-4.78, 3.55, 37.37], [-6.38, -1.43, 36.01], [-4.78, 3.55, 34.55], [-3.19, 1.9, 33.18], [-4.78, 3.56, 31.73], [-4.78, 0.23, 43.11], [-3.19, 5.21, 41.66], [-4.78, 0.23, 40.27], [-3.19, 5.21, 38.82], [-4.78, 0.23, 37.37], [-6.37, 1.89, 36.01], [-4.78, 0.23, 34.55], [-3.15, 5.22, 33.13], [-4.79, 0.24, 31.73], [-7.98, 3.55, 43.11], [-6.38, 1.89, 41.66], [-7.98, 3.55, 40.27], [-6.38, 1.89, 38.82], [-7.98, 3.55, 37.37], [-9.58, -1.43, 36.02], [-7.98, 3.54, 34.58], [-6.42, 1.89, 33.13], [-8.07, 3.61, 31.78], [-7.98, 0.23, 43.11], [-6.38, -1.43, 41.66], [-7.98, 0.23, 40.27], [-6.38, -1.43, 38.82], [-7.98, 0.23, 37.37], [-9.58, 1.89, 36.03], [-7.98, 0.24, 34.58], [-6.38, -1.43, 33.18], [-8.07, 0.19, 31.8]], "largest_force_eV_per_A": 0.028}, "notes_on_the_results": {"warnings": ["The joined cell has rearranged, moving an atom of Se in SnSe₂ by 1.8 Å, and another search could end elsewhere.", "The crystals have begun to react or mix, and the values include that. These atoms have lost at least half of their shortest bonds to their own crystal, and are bonded to the other: 5 Se of SnSe₂ (from Sn to Mn)."]}, "run_times": ["structure search with the learned potential PET-MAD and D3 (114 atoms): 153 s on 16 vCPUs (AMD EPYC).", "r²SCAN+rVV10 potentials and edges of a bulk crystal in our DFT code (3 atoms): 5 s on 16 vCPUs (Intel Xeon).", "HSE06 band edges of a bulk crystal in our DFT code (3 atoms): 6 s on 16 vCPUs (AMD EPYC).", "r²SCAN+rVV10 relaxation of a slab in our DFT code, 3 runs (54 to 114 atoms): 63 to 2,104 s each on 16 vCPUs (AMD EPYC, Intel Xeon).", "r²SCAN+rVV10 single point of a slab in our DFT code (114 atoms): 350 s on 60 vCPUs (AMD EPYC).", "r²SCAN+rVV10 single point of a slab in our DFT code, 2 runs (54 to 60 atoms): 103 to 197 s each on 16 vCPUs (AMD EPYC, Intel Xeon)."]}